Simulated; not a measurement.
{"material": "P4₁32 Ta₃Al₂C(110) on F-43m CdS(110)", "family": "metals on semiconductors and insulators", "design": {"substrate": "CdS F-43m", "film": "Ta3Al2C", "fit": 1}, "method": "One abrupt interface between two stoichiometric slabs in vacuum, at 0 K, with the film strained to the substrate. Indices are on the axes of each space group's standard setting. Each crystal was relaxed beforehand in r²SCAN+rVV10 in VASP. The learned potential PET-MAD ranked its faces and endings, and with D3 chose the arrangement, and but for magnetic metals and some other magnets set the film's thinning and inner displacements and each slab's far face, which DFT holds as they are. r²SCAN+rVV10 in our DFT code (PAW, 480 eV, dipole correction) relaxed up to 6 Å on each side of the interface, and the same atoms of each slab alone, for up to three pairs of endings. The values are those of the pair with the highest work of separation less the cost of its two cuts, which is the potential's less what the bare slabs gain in DFT. Band edges are those of the unstrained bulk crystals in HSE06, plus any spin–orbit shift from r²SCAN in VASP, lined up by the atoms' potentials in each slab's middle, and followed to the interface along any field there.", "check_against_measurements": {"summary": "The barriers were compared with published measurements on 249 pairs, whatever face was measured and with a pair's two barriers related by its measured gap, and were 0.45 eV off for electrons and 0.53 for holes (root mean square), with the largest misses on wide gaps. Their differences between two substrates under one metal beat predicting none, though for electrons only narrowly without the gaps of over 5 eV, but those between two metals on one substrate didn't: they were 0.44 eV off against 0.38, though 70% of those measured at 0.2 eV or more had the right sign. The works were compared with those of 62 pairs, mostly from liquid drops on ceramics or glass and then raised by 28% (the median by which the solid metals' calculated surface energies exceed their liquids' measured surface tensions), and were 0.76 J/m² too high on average, most of all on nitrides, SiC and diamond, and their differences were worse than predicting none (1.04 against 0.54 J/m²). The dipole is unchecked. Where two metals' barriers were calculated to differ by 0.65 eV or more, the measured difference was typically a third of that, so a ranking of metals is the calculation's, and may not hold in real contacts. The 25 electron barriers that were calculated at 0.6 eV or less, with 1.5 eV or more for holes, were 0.5 eV too low on average. About a fifth of the library was added after this comparison: most of its magnets, ordered alloys and semimetals, every crystal of over 24 atoms, and those with Pr, Nd or a noble gas. Eleven electron barriers with those metals, seven of them Cr's, were then 0.77 eV off, or 0.43 without Cr on BN, which was 2.2 eV too low. Three more were stopped unfinished.", "properties": {"electron barrier": {"bar": "missed, with an error in a change of substrate of 0.63 eV, against a bar of 0.40 and 1.31 for predicting no change", "least_change_taken_as_resolved": "0.65 eV"}, "hole barrier": {"bar": "missed, with an error in a change of substrate of 0.80 eV, against a bar of 0.40 and 1.71 for predicting no change", "least_change_taken_as_resolved": "0.8 eV"}}, "failed": {"a barrier's change between two metals on one substrate": "an error of 0.44 eV, against a bar of 0.40 and 0.38 for predicting no change", "work of separation": "an error in a change of 1.04 J/m², against a bar of 0.45 and 0.54 for predicting no change"}}, "known_limit": "Against measurements of liquid metals on crystals with a gap, this method's works of separation did worse than predicting no change. They are those of ideal, clean faces, and can be many times the measured ones, above all on diamond, SiC and nitrides. Our DFT code often warns that a k-mesh, which is shifted off Γ, lacks the crystal's symmetry. For 107 bulk crystals with that warning, the HSE06 gaps were within 0.1 eV of VASP's. Its effect on the slabs is untested.", "warnings": ["Nothing tests how far the two crystals would react in time, or whether this interface could be grown. Other faces, endings or oxygen contents can give very different values."], "caution": "Some of these results are doubtful; see the notes after them.", "substrate": {"formula": "CdS", "space_group": "F-43m", "lattice_lengths_A": [5.862, 5.862, 5.862], "face": "(110)", "cells_in_the_ending": 1, "outer_planes_before_relaxing": "CdS, CdS at 2.1 Å", "on_the_relaxed_bare_face": "each element's outermost atom lies at a depth of 0.0 Å for S and 0.7 Å for Cd", "hse06_gap_eV": 2.11, "r2scan_rvv10_gap_without_spin_orbit_coupling_eV": 1.5, "spin_orbit_coupling_included": true, "bare_ionisation_energy_eV": 6.69, "bare_electron_affinity_eV": 4.58}, "film": {"formula": "Ta3Al2C", "space_group": "P4_132", "lattice_lengths_A": [7.043, 7.043, 7.043], "face": "(110)", "cells_in_the_ending": 1, "outer_planes_before_relaxing": "Ta₂Al₂, Al₂C at 0.8 Å, Ta₂ at 1.2 Å, Ta at 1.6 Å", "on_the_relaxed_bare_face": "each element's outermost atom lies at a depth of 0.0 Å for Al, 0.0 Å for Ta and 1.0 Å for C", "note": "The lattice lengths are the unstrained crystal's, and the bare levels the strained film's.", "bare_work_function_eV": 4.31}, "fit": "1 cell of Ta₃Al₂C(110) on 3 of CdS(110), with [001] along [1-1-2], in 72.9 Å² and 138 atoms; the film is strained by +1.9% and +1.9% in the plane and −0.9% along its normal", "values": {"electron_barrier_eV": -0.11, "hole_barrier_eV": 2.22, "work_of_separation_J_per_m2": 1.81, "shortest_distance_across_A": 2.35, "interface_dipole_eV": -0.17}, "standard_errors": {"electron_barrier_eV": 0.2, "hole_barrier_eV": 0.2, "interface_dipole_eV": 0.2}, "definitions": {"electron_barrier_eV": "The substrate's conduction edge less the Fermi level.", "hole_barrier_eV": "The Fermi level less the substrate's valence edge.", "work_of_separation_J_per_m2": "The energy to part the interface into two relaxed slabs, with the film still strained.", "shortest_distance_across_A": "The shortest distance between an atom of the substrate and one of the film.", "interface_dipole_eV": "How far joining raises the film's levels against the substrate's, from where a common vacuum level puts them.", "standard_errors": "Rough allowances for tied endings, a field in a slab, charge in r²SCAN's bands or a semimetal's gap on the k-mesh. They aren't statistical, and leave out the method's own error."}, "search": ["the learned potential PET-MAD, with D3's dispersion, relaxed 48 placings of 3 pairs of endings, and has a work of separation of 2.02 J/m² for this one", "CdS ends, before relaxing and in one cell of its face, in CdS, CdS at 2.1 Å", "Ta₃Al₂C ends, before relaxing and in one cell of its face, in Ta₂Al₂, Al₂C at 0.8 Å, Ta₂ at 1.2 Å, Ta at 1.6 Å", "Ta₃Al₂C is chiral, and the search may have laid it in either hand"], "other_endings": ["in the same DFT with Ta₃Al₂C ending in Ta₂Al₂, Ta₂Al₂ at 1.0 Å, Al₂C at 1.8 Å, Ta₂ at 2.2 Å, which ranks 0.13 J/m² behind: electron barrier −0.08 eV, hole barrier 2.19 eV, dipole −0.38 eV and work of separation 1.92 J/m², with a bare work function of 4.13 eV for Ta₃Al₂C and Ta–S nearest across (its joined cell's furthest atom, of S, moved 1.20 Å; less sure, for charge in r²SCAN's own bands and a negative barrier)", "in the same DFT with Ta₃Al₂C ending in Al₂C, Ta₂ at 0.4 Å, Ta at 0.8 Å, Ta₂C₂ at 1.2 Å, which ranks 0.50 J/m² behind: electron barrier 0.21 eV, hole barrier 1.90 eV, dipole −0.47 eV and work of separation 1.56 J/m², with a bare work function of 4.32 eV for Ta₃Al₂C and Al–S nearest across (its joined cell's furthest atom, of Cd, moved 1.40 Å; less sure, for charge in r²SCAN's own bands and a rearranged joined cell)"], "bonding": "shortest distance across 2.35 Å (Al–S, the film's atom first); contacts within 1.17 times their covalent radii and 0.7 Å of both atoms' shortest: Al–S 2.7 per nm² at 2.35–2.41 Å, Ta–S 8.2 per nm² at 2.47–2.62 Å, Al–Cd 5.5 per nm² at 2.74–2.79 Å, Ta–Cd 9.6 per nm² at 2.81–3.07 Å", "structure": {"cell_A": [[4.145, 5.862, 0.0], [-8.29, 5.862, 0.0], [0.0, 0.0, 50.4]], "symbols": "Cd S Cd S Cd S Cd S Cd S Cd S Cd S Cd S Cd S Cd S Cd S Cd S Cd S Cd S Cd S Cd S Cd S Cd S Cd S Cd S Cd S Cd S Cd S Cd S Cd S Cd S Cd S Cd S Cd S Cd S Cd S Cd S Cd S Ta Ta Al Al Al Al C Ta Ta Ta Ta Ta C C Ta Ta Ta Al Al C Al Al Ta Ta Ta Ta Al Al Al Al C Ta Ta Ta Ta Ta C C Ta Ta Ta Al Al C Al Al Ta Ta Ta Ta Al Al Al Al C Ta Ta Ta Ta Ta C C Ta Ta Ta Al Al C Al Al Ta Ta", "substrate_atoms": 66, "positions_from_the_learned_potential_A": [[-4.14, 6.3, 7.84], [-2.06, 7.45, 7.19], [-2.07, 8.83, 9.29], [-4.14, 10.28, 9.46], [-4.14, 5.91, 11.52], [-2.07, 7.37, 11.43], [-2.07, 8.79, 13.53], [-4.15, 10.26, 13.53], [-4.15, 5.86, 15.61], [-2.07, 7.33, 15.61], [-2.07, 8.79, 17.68], [-4.15, 10.26, 17.68], [-4.15, 5.86, 19.75], [-2.07, 7.33, 19.75], [-2.07, 8.79, 21.82], [-4.15, 10.26, 21.82], [-4.06, 5.91, 23.84], [-2.0, 7.39, 23.94], [-1.84, 8.95, 25.88], [-4.12, 10.02, 26.02], [-3.87, 5.82, 28.43], [-1.34, 7.63, 28.2], [0.01, 0.44, 7.84], [-6.21, 7.45, 7.19], [2.08, 2.96, 9.29], [0.01, 4.42, 9.46], [0.0, 0.05, 11.52], [-6.21, 7.37, 11.43], [2.07, 2.93, 13.53], [0.0, 4.4, 13.53], [0.0, 0.0, 15.61], [-6.22, 7.33, 15.61], [2.07, 2.93, 17.68], [0.0, 4.4, 17.68], [0.0, 0.0, 19.75], [-6.22, 7.33, 19.75], [2.07, 2.93, 21.82], [0.0, 4.4, 21.82], [-4.19, 11.64, 23.95], [-6.24, 7.2, 23.84], [1.99, 2.89, 25.76], [-0.0, 4.4, 25.79], [-4.15, 9.58, 28.49], [-6.62, 7.74, 28.24], [0.01, 6.3, 7.84], [-2.06, 1.59, 7.19], [-2.07, 2.96, 9.29], [-4.14, 4.42, 9.46], [0.0, 5.91, 11.52], [-2.07, 1.51, 11.43], [-2.07, 2.93, 13.53], [-4.15, 4.4, 13.53], [0.0, 5.86, 15.61], [-2.07, 1.47, 15.61], [-2.07, 2.93, 17.68], [-4.15, 4.4, 17.68], [0.0, 5.86, 19.75], [-2.07, 1.47, 19.75], [-2.07, 2.93, 21.82], [-4.15, 4.4, 21.82], [0.06, 5.95, 23.78], [-2.02, 1.48, 23.88], [-2.14, 3.06, 25.85], [-4.05, 4.7, 26.1], [0.03, 4.81, 28.23], [2.3, 7.12, 27.6], [0.03, 6.21, 43.18], [0.3, 3.31, 43.19], [-2.59, 7.29, 43.2], [-5.38, 8.1, 43.21], [-2.27, 4.63, 42.72], [2.59, 4.89, 42.71], [-6.06, 4.77, 42.12], [-0.55, 8.92, 41.98], [-7.42, 6.48, 41.99], [-1.92, 1.83, 41.74], [-4.55, 6.07, 41.43], [-3.42, 9.32, 41.43], [0.16, 6.91, 41.27], [0.16, 2.62, 41.27], [0.16, 4.77, 40.78], [-6.06, 8.42, 40.4], [-1.92, 6.98, 40.4], [3.04, 5.37, 40.11], [-2.72, 4.17, 40.1], [-3.98, 7.7, 40.06], [-6.89, 5.82, 39.33], [-5.23, 3.71, 39.33], [-0.51, 2.32, 39.23], [0.82, 7.22, 39.22], [-3.97, 9.19, 38.45], [-4.0, 6.2, 38.45], [1.42, 4.35, 38.3], [-1.1, 5.19, 38.29], [-6.42, 7.71, 37.61], [-1.55, 7.69, 37.6], [-1.91, 1.84, 37.58], [3.64, 6.0, 37.2], [-3.32, 3.54, 37.19], [-6.06, 4.77, 36.8], [-0.5, 3.04, 36.37], [0.82, 6.5, 36.36], [-3.98, 9.9, 36.36], [-3.99, 5.51, 36.36], [-3.99, 7.7, 35.92], [-1.91, 5.52, 35.54], [2.23, 4.01, 35.54], [-1.09, 8.34, 35.12], [-6.88, 7.06, 35.12], [0.16, 4.77, 35.14], [-2.73, 2.89, 34.46], [-1.09, 0.79, 34.46], [-4.65, 5.27, 34.28], [-3.32, 10.13, 34.29], [0.14, 6.27, 33.52], [0.18, 3.27, 33.51], [-2.72, 7.28, 33.39], [-5.25, 8.11, 33.39], [-2.29, 4.77, 32.67], [2.6, 4.76, 32.71], [-6.06, 4.77, 32.68], [-0.52, 8.91, 32.25], [-7.46, 6.48, 32.25], [-1.92, 1.82, 31.95], [-4.69, 5.9, 31.37], [-3.29, 9.49, 31.39], [0.16, 6.95, 31.46], [0.13, 2.61, 31.45], [0.17, 4.79, 31.02], [-6.02, 8.49, 30.67], [-1.98, 6.92, 30.64], [2.93, 5.45, 30.28], [-2.58, 4.05, 30.2], [-3.99, 7.7, 30.47], [-6.84, 5.84, 29.59], [-1.13, 9.54, 29.6], [-0.48, 2.14, 29.5], [0.78, 7.38, 29.5]], "relaxed_positions_A": [[-4.14, 6.3, 7.84], [-2.06, 7.45, 7.19], [-2.07, 8.83, 9.29], [-4.14, 10.28, 9.46], [-4.14, 5.91, 11.52], [-2.07, 7.37, 11.43], [-2.07, 8.79, 13.53], [-4.15, 10.26, 13.53], [-4.15, 5.86, 15.61], [-2.07, 7.33, 15.61], [-2.07, 8.79, 17.68], [-4.15, 10.26, 17.68], [-4.15, 5.86, 19.75], [-2.07, 7.33, 19.75], [-2.07, 8.79, 21.82], [-4.15, 10.26, 21.82], [-4.06, 5.92, 23.86], [-2.0, 7.39, 23.92], [-1.85, 8.94, 25.92], [-4.15, 9.98, 26.04], [-3.86, 5.8, 28.49], [-1.37, 7.61, 28.19], [0.01, 0.44, 7.84], [-6.21, 7.45, 7.19], [2.08, 2.96, 9.29], [0.01, 4.42, 9.46], [0.0, 0.05, 11.52], [-6.21, 7.37, 11.43], [2.07, 2.93, 13.53], [0.0, 4.4, 13.53], [0.0, 0.0, 15.61], [-6.22, 7.33, 15.61], [2.07, 2.93, 17.68], [0.0, 4.4, 17.68], [0.0, 0.0, 19.75], [-6.22, 7.33, 19.75], [2.07, 2.93, 21.82], [0.0, 4.4, 21.82], [-4.22, 11.6, 24.02], [-6.26, 7.17, 23.79], [1.98, 2.8, 25.77], [0.01, 4.36, 25.79], [-4.15, 9.57, 28.57], [-6.62, 7.69, 28.23], [0.01, 6.3, 7.84], [-2.06, 1.59, 7.19], [-2.07, 2.96, 9.29], [-4.14, 4.42, 9.46], [0.0, 5.91, 11.52], [-2.07, 1.51, 11.43], [-2.07, 2.93, 13.53], [-4.15, 4.4, 13.53], [0.0, 5.86, 15.61], [-2.07, 1.47, 15.61], [-2.07, 2.93, 17.68], [-4.15, 4.4, 17.68], [0.0, 5.86, 19.75], [-2.07, 1.47, 19.75], [-2.07, 2.93, 21.82], [-4.15, 4.4, 21.82], [0.05, 5.93, 23.83], [-2.03, 1.48, 23.86], [-2.17, 3.07, 25.87], [-4.07, 4.72, 26.1], [0.12, 4.81, 28.24], [2.26, 7.12, 27.57], [0.01, 6.19, 43.22], [0.29, 3.29, 43.22], [-2.6, 7.27, 43.23], [-5.4, 8.08, 43.24], [-2.29, 4.61, 42.75], [2.58, 4.87, 42.75], [-6.07, 4.75, 42.16], [-0.56, 8.9, 42.02], [-7.44, 6.46, 42.02], [-1.93, 1.81, 41.77], [-4.57, 6.05, 41.47], [-3.44, 9.3, 41.47], [0.14, 6.9, 41.3], [0.14, 2.6, 41.31], [0.14, 4.75, 40.81], [-6.07, 8.4, 40.44], [-1.93, 6.96, 40.43], [3.02, 5.35, 40.14], [-2.74, 4.15, 40.14], [-4.0, 7.68, 40.09], [-6.91, 5.8, 39.37], [-5.24, 3.69, 39.36], [-0.52, 2.3, 39.26], [0.81, 7.2, 39.26], [-3.99, 9.17, 38.49], [-4.02, 6.18, 38.48], [1.4, 4.33, 38.33], [-1.12, 5.17, 38.33], [-6.43, 7.69, 37.64], [-1.57, 7.67, 37.64], [-1.93, 1.82, 37.62], [3.62, 5.98, 37.23], [-3.33, 3.52, 37.22], [-6.07, 4.75, 36.84], [-0.52, 3.02, 36.4], [0.81, 6.48, 36.4], [-4.0, 9.88, 36.4], [-4.01, 5.49, 36.4], [-4.0, 7.68, 35.96], [-1.93, 5.5, 35.57], [2.21, 3.99, 35.57], [-1.1, 8.32, 35.15], [-6.9, 7.04, 35.16], [0.14, 4.75, 35.18], [-2.74, 2.87, 34.47], [-1.12, 0.77, 34.48], [-4.67, 5.25, 34.32], [-3.33, 10.11, 34.32], [0.11, 6.24, 33.54], [0.17, 3.26, 33.54], [-2.74, 7.27, 33.4], [-5.26, 8.08, 33.41], [-2.3, 4.76, 32.69], [2.59, 4.73, 32.73], [-6.07, 4.75, 32.73], [-0.51, 8.9, 32.25], [-7.49, 6.46, 32.25], [-1.93, 1.82, 31.97], [-4.69, 5.89, 31.43], [-3.31, 9.46, 31.44], [0.14, 6.92, 31.47], [0.14, 2.57, 31.46], [0.15, 4.75, 31.05], [-6.03, 8.43, 30.65], [-1.99, 6.93, 30.64], [2.87, 5.42, 30.29], [-2.55, 4.06, 30.22], [-4.01, 7.68, 30.42], [-6.88, 5.81, 29.62], [-1.1, 9.52, 29.63], [-0.52, 2.1, 29.49], [0.77, 7.39, 29.52]], "largest_force_eV_per_A": 0.066}, "notes_on_the_results": {"warnings": ["The Fermi level has reached r²SCAN's own conduction band, whose carriers hold it back, so the barriers are less sure. The edges are read just behind the relaxed atoms.", "A negative barrier's size isn't reliable, since the edges were corrected after the charge had settled, and the k-mesh misses the band's extremum. It means that there is little or no barrier, and that the other is about the gap.", "The joined cell has rearranged, moving an atom of Cd in CdS by 2.2 Å, and another search could end elsewhere."]}, "run_times": ["structure search with the learned potential PET-MAD and D3 (138 atoms): 334 s on 16 vCPUs (AMD EPYC).", "r²SCAN+rVV10 potentials and edges of a bulk crystal in our DFT code (2 atoms): 13 s on 16 vCPUs (Intel Xeon).", "HSE06 band edges of a bulk crystal in our DFT code (2 atoms): 7 s on 16 vCPUs (Intel Xeon).", "r²SCAN+rVV10 relaxation of a slab in our DFT code, 7 runs (66 to 138 atoms): 29 to 638 s each on 16 vCPUs (AMD EPYC, Intel Xeon).", "r²SCAN+rVV10 single point of a slab in our DFT code, 3 runs (138 atoms): 394 to 442 s each on 60 vCPUs (Intel Xeon).", "r²SCAN+rVV10 single point of a slab in our DFT code, 4 runs (66 to 72 atoms): 104 to 173 s each on 16 vCPUs (AMD EPYC, Intel Xeon)."]}